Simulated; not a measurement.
{"series": "Al at the Σ5 (310)[001] symmetric tilt boundary of bcc metals", "what_changes": "the host", "about": "These values are gathered from the members' own records, and the series may have further members that aren't given here. A pair of members is compared in the methods that have both. The methods disagree on it if two put it in opposite orders, each by more than any stated margin, and it's otherwise too close to tell if one is within that margin. Signs are counted likewise. A percentage is null where the mean size is within the margin. Agreement between methods doesn't show that they're right.", "quantities": [{"quantity": "segregation energy, in eV: the guest's lowest form at the boundary less its lowest in the bulk, so negative where it's bound", "methods_and_checks": ["r²SCAN relaxations, from a learned potential's search, with the other methods as single points on those structures, scaled to their own lattices. They're at 0 K, with one guest in a small periodic cell. In our tests on 14 cases in metals, twice the area moved the lowest segregation energy by 0.04 eV on average (6% of the mean size, and at most 0.20 eV), and the change in the work of separation by 0.05 eV on average (5% of the mean size, and at most 0.39 eV). Harder searches on other potentials found a form over 0.05 eV lower, in the bulk or at the boundary, in none of 40 random cases, and on the faces in 1 of 40. This sort missed its lab check, of segregation energies in metals. Differences between guests' enthalpies in one metal were off by 0.43 eV, or 139% of their measured size. The median of three of our higher-energy boundaries stood for a polycrystal. Ours is the lowest site's energy at 0 K, while a measurement is made hot, and averages over many sites."], "members": [{"member": "Mo", "r²SCAN": -0.14, "PBEsol": -0.1, "RPBE": -0.12}, {"member": "W", "r²SCAN": -0.42, "PBEsol": -0.36, "RPBE": -0.36}], "agreement": {"margin": 0.05, "all methods": {"on_each_member's_sign": {"agree": 2, "disagree": 0}, "on_each_pair's_order": {"agree": 1, "disagree": 0}}, "PBEsol against r²SCAN": {"on_each_member's_sign": {"agree": 2, "disagree": 0}, "on_each_pair's_order": {"agree": 1, "disagree": 0}, "mean_difference": 0.05, "mean_absolute_difference_as_percent_of_the_mean_size": 17.9, "mean_absolute_difference_in_changes_between_members_as_percent_of_their_mean_size": 7.1}, "RPBE against r²SCAN": {"on_each_member's_sign": {"agree": 2, "disagree": 0}, "on_each_pair's_order": {"agree": 1, "disagree": 0}, "mean_difference": 0.04, "mean_absolute_difference_as_percent_of_the_mean_size": 14.3, "mean_absolute_difference_in_changes_between_members_as_percent_of_their_mean_size": 14.3}}}, {"quantity": "change in the ideal work of separation, in eV for each guest, when the boundary is parted into two free faces, with the guest in its lowest form on or just under either face", "methods_and_checks": ["r²SCAN relaxations, from a learned potential's search, with the other methods as single points on those structures, scaled to their own lattices. They're at 0 K, with one guest in a small periodic cell. In our tests on 14 cases in metals, twice the area moved the lowest segregation energy by 0.04 eV on average (6% of the mean size, and at most 0.20 eV), and the change in the work of separation by 0.05 eV on average (5% of the mean size, and at most 0.39 eV). Harder searches on other potentials found a form over 0.05 eV lower, in the bulk or at the boundary, in none of 40 random cases, and on the faces in 1 of 40. This sort passed its lab check, of the sign of a guest's effect on cohesion in metals. Most of those measurements are loose, and the size of the change is unchecked."], "members": [{"member": "Mo", "r²SCAN": -1.09, "PBEsol": -1.14, "RPBE": -0.99}, {"member": "W", "r²SCAN": -1.62, "PBEsol": -1.61, "RPBE": -1.48}], "agreement": {"margin": 0.05, "all methods": {"on_each_member's_sign": {"agree": 2, "disagree": 0}, "on_each_pair's_order": {"agree": 1, "disagree": 0}}, "PBEsol against r²SCAN": {"on_each_member's_sign": {"agree": 2, "disagree": 0}, "on_each_pair's_order": {"agree": 1, "disagree": 0}, "mean_difference": -0.02, "mean_absolute_difference_as_percent_of_the_mean_size": 2.2, "mean_absolute_difference_in_changes_between_members_as_percent_of_their_mean_size": 11.3}, "RPBE against r²SCAN": {"on_each_member's_sign": {"agree": 2, "disagree": 0}, "on_each_pair's_order": {"agree": 1, "disagree": 0}, "mean_difference": 0.12, "mean_absolute_difference_as_percent_of_the_mean_size": 8.9, "mean_absolute_difference_in_changes_between_members_as_percent_of_their_mean_size": 7.5}}}]}